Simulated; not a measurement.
{"formula": "Ca3V2O3S4", "space_group": "P6_3", "property": "magnetic ordering temperature, exchange couplings and magnons", "method": {"name": "r²SCAN fit to collinear orders' energies, with a classical Monte Carlo", "program": "The DFT code and UppASD 6.0.2", "known_error": "On insulators in our tests, it came within a quarter of the measured ordering temperature for 8 of 17, and was mostly too high."}, "notes": ["Those differ slightly, which adds to the error of any difference between the runs, and can by itself fail a check.", "These values belong to the calculated collinear order, which may well not be the real one, and another order would have others.", "The couplings are from the energies of collinear orders, with the relaxed crystal held. 10 runs were made, in cells of up to 48 atoms. The k-meshes have 24 to 80 points. The order's distortion, which is averaged out of the structure, is left out of these runs too. It lowers the calculated order, so the model can understate that order's stability and its ordering temperature.", "The Curie–Weiss temperature is much rougher than an ordering temperature, and can have the wrong sign where couplings compete.", "With the same couplings, quantum spins S would have mean-field and Curie–Weiss temperatures (S + 1)/S times as large as these classical ones.", "An element's sites are numbered as they come in the structure.", "The remaining notes are on the crystal's structure and ground state.", "r²SCAN can choose the wrong magnetic order, or give one to a crystal that really has none."], "caution": "Some of these results are doubtful; see the notes after them.", "structure": {"cell": {"a": 9.243, "c": 5.791}, "sites": [["Ca", "6c", 0.0582, 0.3765, 0], ["V", "2a", 0, 0, 0.2825], ["V", "2b", "1/3", "2/3", 0.6271], ["O", "6c", 0.1375, 0.5961, 0.7294], ["S", "2b", "1/3", "2/3", 0.2442], ["S", "6c", 0.0331, 0.2273, 0.5329]], "relaxed_in": "r²SCAN", "starting_structure": "a guess, made by putting other elements into another crystal's structure, and relaxing or resizing it with learned potentials"}, "values": {"curie_temperature_K": null}, "ground_state": {"method": "r²SCAN", "program": "dft", "energy_above_hull_meV_per_atom": 28, "magnetic_order": "ferromagnetic", "kind_of_order_is_decided_in_this_method": false}, "notes_on_the_results": {"notes": ["The fit is too poor for any of the figures below to be given as a value. Such a misfit comes from couplings of more than two spins, from orbitals that are filled differently in different orders, or from longer couplings than could be fitted.", "They are fitted to E = −Σ J e·e over pairs of unit vectors, so a positive J favours parallel spins. There are 3 couplings, out to 9.2 Å, which take in those of longer bonds. Of the couplings, 2 are too small to tell from none, and taken as none. The fit misses the energies by 25 meV per spin, where those energies span 160 meV per spin. The spins are V1 2.0 μB, by the orders' net moments.", "The chief couplings in meV, each with the first atom's number of such neighbours: V1–V1 +48.8 (2 at 2.90 Å).", "All of one atom's couplings add up to: V1 +97.5 meV.", "In the model this order is stable against every small turn, so no spiral, canting or other order lies lower.", "In a classical Monte Carlo (UppASD) it orders at 12 K, against 377 K in mean field. Its couplings of over a twentieth of the strongest join the spins only into chains. The Monte Carlo's figure then rests on what little holds the order together, and on the shape of the sample that was simulated, so it isn't given as a value. Whether and where the real crystal orders would also depend on quantum fluctuations and on the anisotropy, which is left out. The Curie–Weiss temperature is +377 K.", "Magnons, by UppASD's linear spin-wave theory without anisotropy: their band is 195 meV wide, and some spins twist almost freely, at least in one direction, so no stiffness is given for the long waves.", "The remaining notes are on the crystal's structure and ground state.", "The magnetic order is undecided, since the lowest states are too close to rank with confidence.", "A distortion to a lower symmetry shifts atoms by up to 0.01 Å, which is averaged out in the structure that is given.", "Without a U, the gap in r²SCAN of a compound with moments on an open d shell can be several times too narrow."]}, "run_times": {"this_property": ["r²SCAN single point, 5 runs (48 atoms, 24 k-points, spin-polarised): 58 s to 2.1 min each on 16 vCPUs (AMD EPYC), summing to 7.1 min.", "r²SCAN single point, 5 runs (spin-polarised): from 39 s (24 atoms, 80 k-points) to 3.5 min (48 atoms, 48 k-points) on 16 vCPUs (AMD EPYC), summing to 10 min.", "UppASD, classical Heisenberg Monte Carlo temperature scan with the model's ground state and spin waves (2 spins and 2 couplings per cell, supercells of some thousands of spins): 32 s on 16 vCPUs (AMD EPYC).", "Together these used 4.8 vCPU-hours."]}}